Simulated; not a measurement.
{"series": "Wet etching by HO₂⁻, as an oxidant, with no further water molecules: Si–SiH₃, with H or SiH₃ on the centre", "what_changes": "the number of SiH₃ groups on the centre", "about": "These values are gathered from the members' own records, and the series may have further members that aren't given here. A pair of members is compared in the methods that have both. The methods disagree on it if two put it in opposite orders, each by more than any stated margin, and it's otherwise too close to tell if one is within that margin. Signs are counted likewise. A percentage is null where the mean size is within the margin. Agreement between methods doesn't show that they're right.", "quantities": [{"quantity": "the free-energy barrier at 25 °C, in kJ/mol, as the largest rise from the separate reactants, their complex or an intermediate", "methods_and_checks": ["Each cluster is a free molecule, whose name gives the bond that breaks after a dash, or as atoms 1 and 2 of its SMILES, and one step's rate isn't a film's etch rate. The functionals' values are def2-TZVPD single points by PySCF 2.15.1, in SMD water unless another continuum is named, on B3LYP-D4's structures, which a learned potential proposed, and with B3LYP-D4's vibrations. Any CCSD(T) is Psi4 1.11's DLPNO, with MP2's correction to the basis limit and ωB97M-V's solvation. The separate reactants are the cluster alone, and the etchant with its waters, each at 1 mol/L but for water, which is pure. Every method's barrier is along the path whose top is the lowest found by ωB97M-V, though it may start from a minimum beside that path, and every method's highest free energy is on that same path, which needn't be the lowest by the other methods. These calculations missed their check against measurements. ωB97M-V's barriers are 13 kJ/mol (17%) off on average for molecules in water, and order 49 of 53 clearly different pairs rightly, but its differences are about as far off as the measured ones are large. Against films' etch rates it's 27 kJ/mol (30%) off for Si, Ge and their compounds, and 44 (54%) too low for metals' oxides. It orders only 24 of 35 clear pairs of films rightly, and wrongly makes nitride faster than silica in dilute HF, and Ge slower than Si in H₂O₂.", "The continuum alone hydrates a small ion too weakly, so with few waters the separate reactants lie too high, by tens of kJ/mol where there are none, and the levels above them are too low. The barrier can still be much higher, with so little water to carry a proton or hydrate the group that leaves.", "In our oxidations by peroxides, ωB97M-V is on average 14 kJ/mol (about 12% of the barrier) above CCSD(T) at 100 highest saddles whose O–O is over 1.7 Å, by up to 49, but on average level with it at 292 shorter ones. So a barrier with a long O–O is probably too high, and its choice between two mechanisms with unlike O–O lengths is unreliable.", "The products' complex is the lowest oxidised form that was found, which may lie further steps beyond the last saddle."], "members": [{"member": "SiH₃–SiH₃", "note": "Oxidation in several steps.", "ωB97M-V": 30.2, "PBE0-D3(BJ)": 31.8, "LC-ωPBE-D3(BJ)": 38.9, "CCSD(T)": 31.3}, {"member": "SiH₂(SiH₃)–SiH₃", "note": "Oxidation in several steps.", "ωB97M-V": 30.4, "PBE0-D3(BJ)": 33.6, "LC-ωPBE-D3(BJ)": 45.4, "CCSD(T)": 31.4}, {"member": "SiH(SiH₃)₂–SiH₃", "note": "Oxidation in several steps.", "ωB97M-V": 27.7, "PBE0-D3(BJ)": 25.0, "r²SCAN-D4": 21.3, "CCSD(T)": 25.5, "ωB97M-V in C-PCM": 28.8}]}, {"quantity": "the path's highest free energy above the separate reactants at 25 °C, in kJ/mol", "methods_and_checks": ["Each cluster is a free molecule, whose name gives the bond that breaks after a dash, or as atoms 1 and 2 of its SMILES, and one step's rate isn't a film's etch rate. The functionals' values are def2-TZVPD single points by PySCF 2.15.1, in SMD water unless another continuum is named, on B3LYP-D4's structures, which a learned potential proposed, and with B3LYP-D4's vibrations. Any CCSD(T) is Psi4 1.11's DLPNO, with MP2's correction to the basis limit and ωB97M-V's solvation. The separate reactants are the cluster alone, and the etchant with its waters, each at 1 mol/L but for water, which is pure. Every method's barrier is along the path whose top is the lowest found by ωB97M-V, though it may start from a minimum beside that path, and every method's highest free energy is on that same path, which needn't be the lowest by the other methods. These calculations missed their check against measurements. ωB97M-V's barriers are 13 kJ/mol (17%) off on average for molecules in water, and order 49 of 53 clearly different pairs rightly, but its differences are about as far off as the measured ones are large. Against films' etch rates it's 27 kJ/mol (30%) off for Si, Ge and their compounds, and 44 (54%) too low for metals' oxides. It orders only 24 of 35 clear pairs of films rightly, and wrongly makes nitride faster than silica in dilute HF, and Ge slower than Si in H₂O₂.", "The continuum alone hydrates a small ion too weakly, so with few waters the separate reactants lie too high, by tens of kJ/mol where there are none, and the levels above them are too low. The barrier can still be much higher, with so little water to carry a proton or hydrate the group that leaves.", "In our oxidations by peroxides, ωB97M-V is on average 14 kJ/mol (about 12% of the barrier) above CCSD(T) at 100 highest saddles whose O–O is over 1.7 Å, by up to 49, but on average level with it at 292 shorter ones. So a barrier with a long O–O is probably too high, and its choice between two mechanisms with unlike O–O lengths is unreliable.", "The products' complex is the lowest oxidised form that was found, which may lie further steps beyond the last saddle."], "members": [{"member": "SiH₃–SiH₃", "ωB97M-V": 30.2, "PBE0-D3(BJ)": 31.5, "r²SCAN-D4": 28.4, "LC-ωPBE-D3(BJ)": 37.9, "CCSD(T)": 31.3, "ωB97M-V in C-PCM": 30.8}, {"member": "SiH₂(SiH₃)–SiH₃", "ωB97M-V": 28.6, "PBE0-D3(BJ)": 31.1, "r²SCAN-D4": 25.7, "LC-ωPBE-D3(BJ)": 44.4, "CCSD(T)": 31.1, "ωB97M-V in C-PCM": 27.9}, {"member": "SiH(SiH₃)₂–SiH₃", "ωB97M-V": 22.4, "PBE0-D3(BJ)": 25.0, "r²SCAN-D4": 21.3, "CCSD(T)": 25.5, "ωB97M-V in C-PCM": 28.8}]}]}